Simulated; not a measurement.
{"reaction": "RhH(CO)4 + GeH2 → Rh(GeH3)(CO)4", "what": "Insertion in the gas: GeH2 inserts into the Rh–H bond.", "about": "One reaction of two uncharged molecules in the gas. The first is a precursor for atomic layer or chemical vapour deposition, a fragment of one or the product of its earlier exchanges, and the other a co-reactant, etchant, by-product or radical that it may meet. Such reactions run where doses overlap, and are only analogues of those on a surface. The reaction was listed by rule, so the same pair may react faster in another way, and its molecules may never have been made. Each is taken as a monomer, though some, such as BH3 and many of Al's, dimerise. Formulas show which atoms are joined, and no multiple bonds.", "method": {"program": "PySCF 2.15.1, in Gaussian basis sets with density fitting. Elements beyond Kr have scalar-relativistic core potentials, and lighter ones no relativity.", "search": "The learned potential OrbMol-v2 searched each molecule's shapes, conformers and spins. It sought the path from random guesses with the bonds half made, and by drawing the free molecules together, and followed each saddle down on both sides. Isomers of one complex are taken to interconvert freely.", "structures": "The lowest few forms of each molecule and the lowest path's saddles were relaxed in ωB97X-D3(BJ), in def2-TZVP with def2-SVP on C and H. So were that path's intermediates, and the reactants' complex and the deepest one where the potential binds them by over 34 kJ/mol, in one whole spin. That functional also gave the harmonic vibrations (by finite differences), the dipoles, the Mayer bond orders and the Hirshfeld charges, whose free atoms are spherical, spin-restricted Hartree–Fock ones.", "energies": "Single points on those structures in def2-TZVPD, with no counterpoise correction. ωB97M-V is the main method, and each molecule has the spin that is lowest in it. Open shells are unrestricted, and so is a singlet saddle, pair's complex or molecule with a partly filled d shell, where ωB97X-D3(BJ) finds that lower. Those states were tested for stability only in that functional, from which the others start. The d⁰ molecules of Cr, Ru and Os were tested too, unless a doubt says otherwise, but are taken as open shells only where all four functionals prefer that by 8 kJ/mol or more, since exact exchange favours it. Other singlet molecules are restricted and untested. r²SCAN has no exact exchange, and usually puts barriers too low. Spin–orbit coupling is left out, but for the levels of free O, OH and halogen atoms, which are from separate first-order PBE0 runs in our DFT code.", "CCSD(T)": "On restricted Hartree–Fock orbitals with a frozen core, in def2-TZVPP, plus MP2's change on going to def2-QZVPP. It isn't extrapolated to a complete basis. Transition metals' outer s and p shells, and the d shells of Ga to Br and In to I, are correlated in these valence bases with no counterpoise correction, which overbinds their saddles and complexes (by up to 26 kJ/mol, or 39%, in a few tests in MP2).", "thermal_terms": "Ideal gases at 1 bar, of rigid rotors with unscaled harmonic vibrations, each in one conformer. The entropy of modes under about 100 cm⁻¹ is damped by Grimme's formula. All the methods share these terms.", "rates": "Transition-state theory from the free reactants over each saddle, with Eckart's tunnelling. That is in series with their meeting, as hard spheres 5 Å across, and with the products' parting, by detailed balance with such a meeting (or for a single product, with its falling apart at kT/h). They're forward rates, in the limit of high pressure, with any complex in a steady state. An error of 10 kJ/mol changes one eightfold at 300 °C. The shared entropies' error can be tenfold too, and isn't in the spread."}, "known_errors": ["Against measurements on small molecules, ωB97M-V missed three of our five marks. Its reaction enthalpies are off by 7 kJ/mol on average (8%) in 27 cases with no transition metal, which passed, and by 20 (24%) in 14 with one, which missed. Its 16 rates of abstraction are off threefold on average, which passed. Its 12 other rates are off twentyfold, and their changes between like cases by 106%, which missed. The worst are its only two of transition metals: Ti(NMe2)4 with NH3 is ten million times too slow, for no known reason, and Fe(CO)4 with H2, which changes spin, 20,000 times too fast. Its 20 activation energies are off by 7 kJ/mol (42%), which missed. In that order CCSD(T), which lacks that Ti case, is off by 6%, 16%, elevenfold, eightfold and 21%. Four more cases have no calculated rate. Nearly all the rates are of silanes and germanes, and none is of Mo, W, Ru, Rh or Ir, nor of an exchange between centres, a silylation, an addition to an oxo or a transfer of O.", "In 47 random cases with a rate, most of them small, a separate search from other random starts gave one over ten times higher in 1 (2%), by 300,000 times, and over ten times lower in 2.", "DFT refines only the potential's lowest saddle for a stage, unless that fails. "], "molecules": {"RhH(CO)4": {"spin": "singlet", "reacting_bonds": ["Rh–H 1.58 Å, order 0.78"], "charges_e": ["Rh +0.16"], "dipole_D": 0.74, "symmetry_number": 3}, "GeH2": {"spin": "singlet", "dipole_D": 0.05, "symmetry_number": 2}, "Rh(GeH3)(CO)4": {"spin": "singlet", "reacting_bonds": ["Rh–Ge 2.47 Å, order 0.74", "Ge–H 1.54 Å, order 0.94"], "charges_e": ["Rh +0.15", "Ge +0.12"], "dipole_D": 0.99, "symmetry_number": 3}}, "the_parted_bond_in_the_product": "Rh–H 3.34 Å, order 0.00", "reaction_enthalpy_at_298_K_kJ_mol": {"ωB97M-V": -201.0, "PW6B95-D3(BJ)": -207.6, "PBE0-D3(BJ)": -222.5, "r²SCAN-D4": -227.8, "CCSD(T)": -218.9, "range": "26.8 kJ/mol, 12% of their mean size", "signs": "agree"}, "of_which_zero_point_kJ_mol": 13.8, "reaction_entropy_at_298_K_J_mol_K": -161.0, "ωB97M-V_reaction_free_energy_at_1_bar_kJ_mol": {"100 °C": -140.2, "200 °C": -123.2, "300 °C": -106.2, "400 °C": -89.2}, "paths": [{"whole_spin": "singlet", "tries": 216, "path": "The lowest found. A lower one may exist.", "stages": [{"saddle_between": "the reactants' complex and the product, by descents in DFT", "imaginary_mode_cm-1": "759i", "enthalpy_over_the_free_reactants_at_298_K_kJ_mol": {"ωB97M-V": -18.2, "PW6B95-D3(BJ)": -48.6, "PBE0-D3(BJ)": -62.2, "r²SCAN-D4": -79.4, "CCSD(T)": -50.6, "range": "61.2 kJ/mol, 118% of their mean size", "signs": "agree"}, "of_which_zero_point_kJ_mol": 6.2, "entropy_at_298_K_J_mol_K": -150.5, "parting": ["Rh–H 1.99 Å, order 0.24"], "forming": ["Rh–Ge 2.83 Å, order 0.52", "Ge–H 1.58 Å, order 0.66"], "other_bonds_between_the_two": ["C–Ge 2.80 Å, order 0.18"], "charge_on_the_first_reactants_atoms_e": 0.03, "structure_Å": "Rh 0.00 0.00 0.00; C -1.63 -0.84 -0.62; O -2.53 -1.27 -1.20; C 0.48 0.59 -1.77; O 0.77 0.93 -2.82; C 1.61 -1.12 0.30; O 2.52 -1.79 0.41; C -0.04 1.81 0.81; O -0.09 2.87 1.22; H -0.07 -0.37 1.95; Ge -1.42 -1.16 2.15; H -1.48 -2.54 1.47; H -2.70 -0.38 1.83"}], "lowest_complexes_found": [{"what": "the reactants' complex", "enthalpy_over_the_free_reactants_at_298_K_kJ_mol": {"ωB97M-V": -53.3, "PW6B95-D3(BJ)": -59.8, "PBE0-D3(BJ)": -64.7, "r²SCAN-D4": -66.5, "range": "13.2 kJ/mol, 22% of their mean size", "signs": "agree"}, "entropy_at_298_K_J_mol_K": -143.1, "parting": ["Rh–H 1.57 Å, order 0.81"], "forming": ["Rh–Ge 2.80 Å, order 0.36", "Ge–H 3.13 Å, order 0.00"], "charge_on_the_first_reactants_atoms_e": 0.3}]}], "rates": {"°C": [100, 200, 300, 400], "log10_rate_constant_cm3_per_molecule_and_s": {"ωB97M-V": [-11.8, -12.2, -12.4, -12.5], "PW6B95-D3(BJ)": [-9.5, -9.6, -9.9, -10.3], "PBE0-D3(BJ)": [-9.5, -9.5, -9.5, -9.6], "r²SCAN-D4": [-9.5, -9.5, -9.4, -9.4], "CCSD(T)": [-9.5, -9.5, -9.7, -10.1], "range": [2.3, 2.7, 3.0, 3.1]}, "ωB97M-V_log10_chance_per_collision": [-2.3, -2.7, -3.0, -3.1], "ωB97M-V_limited_at_300_°C_by": "a saddle", "ωB97M-V_tunnelling_factor_at_the_highest_saddle": [1.0, 1.0, 1.0, 1.0]}, "doubts": ["A single product has to lose its energy in collisions, so at a reactor's low pressure the rate can be far lower, or the product may fall apart in another way.", "Some of these results are doubtful; see the notes after them."], "notes_on_the_results": {"doubts": ["DFT didn't confirm the potential's lowest saddle for a stage of the singlet path, so the one given is from its next, which was up to 39 kJ/mol higher.", "Its highest saddle lies below the free reactants in electronic energy, where transition-state theory overstates the rate. No barrier was sought on the way into the complex before it."]}, "run_times": ["search over shapes, conformers and spins, with the learned potential OrbMol-v2, 3 runs (3 to 13 atoms): 9 to 74 s each on 4 vCPUs (AMD EPYC, Intel Xeon).", "ωB97X-D3(BJ) relaxations and vibrations, and single points in four functionals, in PySCF, 2 runs (10 to 13 atoms): 770 to 2,318 s each on 8 vCPUs (AMD EPYC).", "ωB97X-D3(BJ) relaxations and vibrations, and single points in four functionals, in PySCF (3 atoms): 19 s on 4 vCPUs (AMD EPYC).", "search for a reaction's path, with the learned potential OrbMol-v2, 2 runs (13 atoms): 359 to 467 s each on 16 vCPUs (AMD EPYC, Intel Xeon).", "ωB97X-D3(BJ) saddle search and vibrations, and single points in four functionals, in PySCF (13 atoms): 13,122 s on 8 vCPUs (AMD EPYC).", "ωB97X-D3(BJ) relaxation of a complex, its vibrations, and single points in four functionals, in PySCF (13 atoms): 1,971 s on 8 vCPUs (AMD EPYC).", "CCSD(T) in a triple-zeta basis, and MP2 in that and a quadruple-zeta one, in PySCF, 2 runs (13 atoms): 4,913 to 8,047 s each on 32 vCPUs (AMD EPYC, Intel Xeon).", "CCSD(T) in a triple-zeta basis, and MP2 in that and a quadruple-zeta one, in PySCF (10 atoms): 1,965 s on 16 vCPUs (AMD EPYC).", "CCSD(T) in a triple-zeta basis, and MP2 in that and a quadruple-zeta one, in PySCF (3 atoms): 7 s on 4 vCPUs (AMD EPYC)."]}